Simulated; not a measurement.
{"interface": "coincidence interface of Ir(111) with TiN(001)", "series": ["Clean interfaces of Ir(111) with liners and caps", "Clean interfaces of conductors with TiN(001)"], "method": "Plane-wave PAW r²SCAN in our DFT code, at 0 K, with a smooth cutoff centred on 570 eV. The cell is a superlattice of 184 atoms and 102 Å², with no vacuum. The wire, Ir, has its own lattice, and its partner is strained to fit. The atoms and the period were relaxed with 3×3 k-points in the plane and 0.25 eV of Gaussian smearing. The works are from single points with 4×4 k-points and 0.2 eV, extrapolated to no smearing, each with a search for lower electronic states, magnetic ones included. The superlattice's k-points are staggered along z on purpose, for which our DFT code can warn of an asymmetric mesh. A parted cell has 13 Å of vacuum and a dipole correction, and was shaken and relaxed, with the atoms at the superlattice's second interface held. No reconstruction of a bare face was searched for. r²SCAN+rVV10, PBEsol and RPBE are single points on those structures, scaled to their own volumes of Ir.", "search": "The learned potentials PET-MAD-XS and PET-MAD proposed forms of a slab, in two independent searches. They made 68 relaxations and 96 short anneals, over translations of one crystal and over the number of Ir atoms at the interface. DFT's low forms then had 28 anneals of 20 ps on another learned potential. The orientation and the partner's termination were chosen, and not searched. The interface was kept sharp, so mixing and reaction weren't tried. r²SCAN relaxed 24 of the forms. The lowest (on the finer mesh, where several were close), or a more symmetric one within 0.03 eV of it, was closed into the superlattice, whose second interface is as cut. That was relaxed again when shaken, and with the potential's likeliest vacancies and extra Ir atoms. Nothing there was over 0.05 eV lower.", "known_errors": "On the same structures of nine interfaces with small repeats and no magnetic metal, two of them with compound wires, VASP's r²SCAN (with rVV10 for one), on other k-points, gave works of separation within 0.05 J/m², and within 1.4%, of our DFT code's. In 12 interfaces with elemental wires that were drawn at random, and in five on SiO2, further anneals of twice the length, from another seed, found no form over 0.05 eV lower. No conductor's thickness was tested. A real liner is often amorphous, off its formula, oxidised or mixed with the wire, and a small cell has no widely spaced misfit dislocations.", "lab_check": "This sort missed its lab check, of works of adhesion. Differences between pairs were off by 1.35 J/m², or 143% of their measured size. Ours was the weakest of the one to three interfaces that we calculated for a pair. Those are at 0 K, and their bare faces can be far more reactive than real ones, while most measurements were made hot.", "doubts": ["The partner is strained by up to 3.6%, which a thick film wouldn't be.", "Some of these results are doubtful; see the notes after them."], "works": {"about": "The work of adhesion parts the two materials, and leaves a perfect face of Ir. It's also the work of separation. The last work parts the wire itself, and leaves its 16 nearest atoms in the cell on the partner, in the nearest minimum.", "work_of_adhesion_J_m2": {"r²SCAN": 2.15, "r²SCAN+rVV10": 2.81, "PBEsol": 2.08, "RPBE": 1.39}, "work_of_parting_within_the_wire_J_m2": {"r²SCAN": 4.03, "r²SCAN+rVV10": 4.89, "PBEsol": 4.49, "RPBE": 3.29}, "weaker_cut_by_the_works_of_separation_and_of_parting": {"between the materials": ["r²SCAN", "r²SCAN+rVV10", "PBEsol", "RPBE"]}}, "r²SCAN": {"surface_cells_of_wire_and_partner": [16, 11], "angle_between_their_shortest_lattice_vectors_deg": 4.3, "wire_strain_percent": 0, "partner_principal_strains_percent": [3.6, 0.3], "wire_thickness_A": 13.5, "partner_thickness_A": 8.8, "wire_atoms_in_a_full_layer": 16, "wire_atoms_added_at_the_interface": 0, "wires_outer_layers": [{"atoms": 16, "spacing_from_the_partners_first_layer_A": 2.41}], "pairs_across_the_interface": {"Ir-N": {"shortest_A": 2.13, "within_2.54_A": {"pairs_per_nm2": 3.9, "mean_A": 2.17}}, "Ir-Ti": {"shortest_A": 2.52, "within_3.61_A": {"pairs_per_nm2": 42.0, "mean_A": 2.97}}}, "layers": {"the wire's first layer": {"Ir": {"atoms": 16, "bader_charge_e": -0.24, "range_of_heights_A": 0.44}}, "the partner's first layer": {"N": {"atoms": 11, "bader_charge_e": -1.63, "range_of_heights_A": 0.28}, "Ti": {"atoms": 11, "bader_charge_e": 1.84, "range_of_heights_A": 0.19}}, "the wire's middle": {"Ir": {"atoms": 32, "bader_charge_e": 0.01}}, "the partner's middle": {"N": {"atoms": 22, "bader_charge_e": -1.8}, "Ti": {"atoms": 22, "bader_charge_e": 1.89}}}, "work_functions_of_the_bare_faces_eV": {"wire": 5.54, "partner, as strained": 2.86}, "with_more_or_fewer_of_the_wires_atoms": {"about": "These are on the relaxations' mesh, with atoms taken from or given to bulk Ir. The search's slabs have only about 8 Å of the wire, with a free face, and could slide and rebuild. The defects began in the wire's first two layers, and were relaxed with the period and the second interface held, so the two can differ.", "lowest_formation_energy_found_in_the_superlattice_eV": {"vacancy": 1.14, "extra atom": 4.07}, "lowest_slab_found_by_atoms_added_eV": {"-6": 1.08, "-5": 0.44, "-4": 1.25, "-3": 2.26, "-2": 2.58, "-1": 1.78, "0": 0.0, "+1": 3.9}}}, "structure": {"about": "The superlattice's repeat, relaxed in r²SCAN, in Å. The interface is at z = 11.15, with the wire below it, and x is the wire's [-101].", "cell": [[2.719, -9.418, 0.0], [10.875, 0.0, 0.0], [0.257, 1.397, 22.301]], "atoms": ["Ir 3.975 -0.003 0.934", "Ir 5.326 -7.065 0.950", "Ir 8.084 -7.035 0.979", "Ir 6.725 -4.692 0.992", "Ir 6.723 0.045 1.004", "Ir 9.416 -4.688 1.010", "Ir 5.343 -2.345 1.011", "Ir 3.977 -4.708 1.036", "Ir 8.077 -2.323 1.040", "Ir 10.780 -7.058 1.041", "Ir 2.640 -2.327 1.087", "Ir 9.433 0.011 1.093", "Ir 1.286 0.029 1.106", "Ir 2.655 -7.043 1.125", "Ir 10.806 -2.355 1.133", "Ir 12.167 -4.707 1.141", "Ir 5.346 -0.766 3.205", "Ir 6.710 -7.836 3.206", "Ir 8.058 -5.486 3.213", "Ir 6.704 -3.125 3.214", "Ir 5.364 -5.484 3.219", "Ir 9.407 -7.836 3.234", "Ir 8.050 -0.774 3.251", "Ir 9.409 -3.138 3.258", "Ir 10.772 -5.490 3.260", "Ir 4.008 -3.120 3.264", "Ir 12.150 -7.838 3.266", "Ir 2.653 -0.763 3.276", "Ir 10.806 -0.772 3.280", "Ir 4.022 -7.826 3.295", "Ir 1.300 -3.126 3.297", "Ir 2.665 -5.475 3.310", "Ir 9.433 -1.562 5.432", "Ir 10.784 -8.620 5.432", "Ir 10.800 -3.913 5.443", "Ir 9.412 -6.267 5.448", "Ir 8.044 -3.914 5.449", "Ir 6.682 -1.552 5.455", "Ir 12.158 -6.259 5.458", "Ir 8.042 -8.610 5.465", "Ir 2.652 -8.612 5.473", "Ir 6.695 -6.268 5.479", "Ir 5.344 -3.915 5.493", "Ir 1.295 -1.546 5.503", "Ir 3.994 -1.552 5.508", "Ir 4.016 -6.258 5.523", "Ir 5.367 -8.615 5.524", "Ir 2.656 -3.899 5.528", "Ir 8.057 -2.327 7.609", "Ir 9.428 -4.689 7.613", "Ir 9.427 0.002 7.615", "Ir 6.696 0.039 7.620", "Ir 10.791 -7.054 7.621", "Ir 10.787 -2.345 7.636", "Ir 12.150 -4.692 7.654", "Ir 2.638 -7.041 7.660", "Ir 8.060 -7.038 7.680", "Ir 6.703 -4.703 7.691", "Ir 1.280 0.017 7.710", "Ir 5.345 -2.350 7.712", "Ir 3.996 0.010 7.775", "Ir 2.646 -2.326 7.801", "Ir 4.024 -4.684 7.815", "Ir 5.382 -7.046 7.821", "Ir 8.032 -0.789 9.810", "Ir 9.407 -3.132 9.820", "Ir 9.450 -7.856 9.830", "Ir 10.801 -5.487 9.833", "Ir 12.156 -7.842 9.835", "Ir 8.109 -5.475 9.851", "Ir 10.717 -0.779 9.853", "Ir 6.736 -3.127 9.863", "Ir 12.062 -3.154 9.869", "Ir 2.572 -5.518 9.875", "Ir 3.941 -7.874 9.906", "Ir 5.368 -0.785 9.909", "Ir 6.767 -7.875 10.186", "Ir 2.543 -0.781 10.188", "Ir 5.338 -5.524 10.245", "Ir 3.950 -3.145 10.248", "Ti 10.160 -4.289 12.104", "Ti 8.467 -1.846 12.115", "Ti 11.856 -6.743 12.135", "Ti 6.791 0.680 12.244", "Ti 10.804 0.132 12.264", "Ti 4.230 -0.866 12.267", "Ti 5.125 -7.690 12.275", "Ti 7.749 -6.081 12.275", "Ti 5.975 -3.435 12.283", "Ti 3.401 -5.163 12.287", "Ti 1.675 -2.547 12.297", "N 7.266 -8.130 12.318", "N 2.125 -0.463 12.333", "N 5.548 -5.567 12.369", "N 3.852 -3.016 12.374", "N 6.369 -1.363 12.517", "N 8.795 0.402 12.538", "N 9.784 -6.414 12.554", "N 8.085 -3.882 12.557", "N 3.036 -7.217 12.564", "N 10.514 -2.194 12.571", "N 12.220 -4.710 12.598", "N 7.672 -6.016 14.430", "N 6.690 0.830 14.431", "N 4.212 -0.868 14.433", "Ti 7.287 -8.150 14.435", "N 5.946 -3.455 14.445", "N 5.187 -7.714 14.448", "Ti 5.537 -5.564 14.452", "Ti 3.839 -3.005 14.463", "Ti 6.331 -1.310 14.464", "N 10.884 -0.005 14.466", "Ti 9.831 -6.473 14.468", "Ti 8.078 -3.912 14.472", "N 1.736 -2.575 14.473", "Ti 2.105 -0.451 14.473", "Ti 8.789 0.416 14.493", "Ti 10.501 -2.109 14.494", "N 3.461 -5.130 14.524", "Ti 3.067 -7.296 14.538", "Ti 12.235 -4.675 14.539", "N 8.429 -1.738 14.547", "N 11.861 -6.867 14.584", "N 10.149 -4.306 14.590", "Ti 7.670 -6.042 16.539", "Ti 4.223 -0.830 16.567", "N 7.288 -8.146 16.569", "Ti 5.932 -3.391 16.577", "Ti 6.683 0.785 16.578", "N 5.559 -5.583 16.578", "Ti 5.202 -7.724 16.579", "N 3.852 -2.992 16.607", "N 2.127 -0.429 16.610", "Ti 1.771 -2.539 16.612", "Ti 10.868 -0.010 16.622", "N 6.317 -1.306 16.631", "N 8.057 -3.867 16.632", "N 9.775 -6.442 16.634", "Ti 8.408 -1.750 16.660", "N 8.774 0.393 16.671", "N 10.503 -2.162 16.681", "Ti 3.460 -5.164 16.684", "Ti 10.148 -4.284 16.691", "N 3.087 -7.271 16.699", "N 12.248 -4.736 16.722", "Ti 11.871 -6.859 16.745", "N 7.656 -6.017 18.472", "N 6.633 0.839 18.512", "N 5.964 -3.452 18.516", "N 1.757 -2.558 18.606", "N 10.903 -0.014 18.612", "N 4.232 -0.816 18.700", "N 5.222 -7.684 18.723", "N 8.396 -1.808 18.753", "N 10.113 -4.367 18.765", "Ti 8.004 -3.959 18.767", "Ti 7.309 -8.076 18.767", "Ti 9.673 -6.521 18.772", "Ti 5.647 -5.524 18.773", "N 3.536 -5.063 18.791", "N 11.782 -6.960 18.809", "Ti 2.195 -0.534 18.810", "Ti 3.188 -7.454 18.813", "Ti 3.952 -3.012 18.839", "Ti 10.464 -2.003 18.840", "Ti 12.210 -4.513 18.840", "Ti 6.282 -1.284 18.844", "Ti 8.664 0.412 18.854", "Ir 9.705 -4.829 20.838", "Ir 5.640 -7.226 20.867", "Ir 11.127 -7.206 20.887", "Ir 8.346 -2.452 20.889", "Ir 4.216 -4.858 20.905", "Ir 4.288 -0.173 20.907", "Ir 8.394 -7.202 21.119", "Ir 6.989 -4.832 21.119", "Ir 5.621 -2.487 21.127", "Ir 7.033 -0.145 21.144", "Ir 2.881 -2.502 21.180", "Ir 9.737 -0.155 21.194", "Ir 1.545 -0.156 21.243", "Ir 11.093 -2.498 21.243", "Ir 2.914 -7.216 21.270", "Ir 12.438 -4.860 21.277"]}, "notes_on_the_results": {"doubts": ["The searches didn't all end on one form, so a lower one may have been missed."]}, "run_times": ["search for the interface's forms with the learned potentials PET-MAD-XS and PET-MAD, 2 runs (152 atoms): 1,077 to 1,084 s each on 16 vCPUs (AMD EPYC, Intel Xeon).", "r²SCAN relaxation of a bulk crystal, in our DFT code, 2 runs (4 to 8 atoms): 11 to 16 s each on 8 vCPUs (AMD EPYC).", "r²SCAN relaxation, in our DFT code, 10 runs (146 to 152 atoms): 386 to 1,623 s each on 16 vCPUs (AMD EPYC).", "r²SCAN relaxation, in our DFT code, 18 runs (146 to 185 atoms): 12 to 55 s each on one H200.", "anneals by molecular dynamics, and relaxations with a learned potential, and not DFT, 7 runs (146 to 152 atoms): 348 to 513 s each on one shared H100.", "r²SCAN relaxation, in our DFT code, 6 runs (146 to 185 atoms): 21 to 41 s each on one H100.", "search for the second interface's translation with the learned potential PET-MAD (184 atoms): 325 s on 8 vCPUs (AMD EPYC).", "search for vacancies and extra atoms with the learned potential PET-MAD (184 atoms): 400 s on 16 vCPUs (AMD EPYC).", "r²SCAN single point, in our DFT code, 3 runs (184 atoms): 61 to 109 s each on one H200.", "r²SCAN+rVV10 relaxation of a bulk crystal, in our DFT code (4 atoms): 14 s on 8 vCPUs (AMD EPYC).", "r²SCAN+rVV10 single point, in our DFT code, 2 runs (184 atoms): 65 to 106 s each on one H200.", "PBEsol relaxation of a bulk crystal, in our DFT code (4 atoms): 13 s on 8 vCPUs (AMD EPYC).", "PBEsol single point, in our DFT code, 2 runs (184 atoms): 38 to 58 s each on one H200.", "RPBE relaxation of a bulk crystal, in our DFT code (4 atoms): 10 s on 8 vCPUs (AMD EPYC).", "RPBE single point, in our DFT code, 2 runs (184 atoms): 43 to 60 s each on one H200.", "r²SCAN+rVV10 single point, in our DFT code (184 atoms): 116 s on one H100.", "PBEsol single point, in our DFT code (184 atoms): 69 s on one H100.", "RPBE single point, in our DFT code (184 atoms): 66 s on one H100."]}